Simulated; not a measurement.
{"material": "P6/mmm LaZn₅(10-10) on P-3m1 Er₂O₂Se(0001)", "family": "metals on semiconductors and insulators", "design": {"substrate": "Er2O2Se", "film": "LaZn5", "fit": 1}, "method": "One abrupt interface between two stoichiometric slabs in vacuum, at 0 K, with the film strained to the substrate. Indices are on the axes of each space group's standard setting. Each crystal was relaxed beforehand in r²SCAN+rVV10 in VASP. The learned potential PET-MAD ranked its faces and endings, and with D3 chose the arrangement, and but for magnetic metals and some other magnets set the film's thinning and inner displacements and each slab's far face, which DFT holds as they are. r²SCAN+rVV10 in our DFT code (PAW, 480 eV, dipole correction) relaxed up to 6 Å on each side of the interface, and the same atoms of each slab alone, for up to three pairs of endings. The values are those of the pair with the highest work of separation less the cost of its two cuts, which is the potential's less what the bare slabs gain in DFT. Band edges are those of the unstrained bulk crystals in HSE06, plus any spin–orbit shift from r²SCAN in VASP, lined up by the atoms' potentials in each slab's middle, and followed to the interface along any field there.", "check_against_measurements": {"summary": "The barriers were compared with published measurements on 249 pairs, whatever face was measured and with a pair's two barriers related by its measured gap, and were 0.45 eV off for electrons and 0.53 for holes (root mean square), with the largest misses on wide gaps. Their differences between two substrates under one metal beat predicting none, though for electrons only narrowly without the gaps of over 5 eV, but those between two metals on one substrate didn't: they were 0.44 eV off against 0.38, though 70% of those measured at 0.2 eV or more had the right sign. The works were compared with those of 62 pairs, mostly from liquid drops on ceramics or glass and then raised by 28% (the median by which the solid metals' calculated surface energies exceed their liquids' measured surface tensions), and were 0.76 J/m² too high on average, most of all on nitrides, SiC and diamond, and their differences were worse than predicting none (1.04 against 0.54 J/m²). The dipole is unchecked. Where two metals' barriers were calculated to differ by 0.65 eV or more, the measured difference was typically a third of that, so a ranking of metals is the calculation's, and may not hold in real contacts. The 25 electron barriers that were calculated at 0.6 eV or less, with 1.5 eV or more for holes, were 0.5 eV too low on average. About a fifth of the library was added after this comparison: most of its magnets, ordered alloys and semimetals, every crystal of over 24 atoms, and those with Pr, Nd or a noble gas. Eleven electron barriers with those metals, seven of them Cr's, were then 0.77 eV off, or 0.43 without Cr on BN, which was 2.2 eV too low. Three more were stopped unfinished.", "properties": {"electron barrier": {"bar": "missed, with an error in a change of substrate of 0.63 eV, against a bar of 0.40 and 1.31 for predicting no change", "least_change_taken_as_resolved": "0.65 eV"}, "hole barrier": {"bar": "missed, with an error in a change of substrate of 0.80 eV, against a bar of 0.40 and 1.71 for predicting no change", "least_change_taken_as_resolved": "0.8 eV"}}, "failed": {"a barrier's change between two metals on one substrate": "an error of 0.44 eV, against a bar of 0.40 and 0.38 for predicting no change", "work of separation": "an error in a change of 1.04 J/m², against a bar of 0.45 and 0.54 for predicting no change"}}, "known_limit": "Against measurements of liquid metals on crystals with a gap, this method's works of separation did worse than predicting no change. They are those of ideal, clean faces, and can be many times the measured ones, above all on diamond, SiC and nitrides. Where our DFT code holds a lanthanide's 4f shell in the core, it uses pslibrary's PAW files with an added f projector. That projector was set by agreement with VASP, so a repeat in VASP isn't wholly independent.", "warnings": ["The 4f electrons of Er are held in the core, as for a trivalent atom, by pslibrary's PAW files with an added f projector that was set by agreement with VASP.", "Nothing tests how far the two crystals would react in time, or whether this interface could be grown. Other faces, endings or oxygen contents can give very different values."], "caution": "Some of these results are doubtful; see the notes after them.", "substrate": {"formula": "Er2O2Se", "space_group": "P-3m1", "lattice_lengths_A": [3.767, 3.767, 6.712], "face": "(0001)", "cells_in_the_ending": 1, "outer_planes_before_relaxing": "O, Er at 0.6 Å, Se at 2.5 Å", "on_the_relaxed_bare_face": "each element's outermost atom lies at a depth of 0.0 Å for O, 0.6 Å for Er and 2.5 Å for Se", "hse06_gap_eV": 2.97, "r2scan_rvv10_gap_without_spin_orbit_coupling_eV": 2.5, "spin_orbit_coupling_included": true, "bare_ionisation_energy_eV": 4.83, "bare_electron_affinity_eV": 1.86}, "film": {"formula": "LaZn5", "space_group": "P6/mmm", "lattice_lengths_A": [5.41, 5.41, 4.183], "face": "(10-10)", "cells_in_the_ending": 1, "outer_planes_before_relaxing": "Zn, Zn₂ at 0.8 Å, Zn at 1.6 Å", "on_the_relaxed_bare_face": "each element's outermost atom lies at a depth of 0.0 Å for Zn and 3.1 Å for La", "note": "The lattice lengths are the unstrained crystal's, and the bare levels the strained film's.", "bare_work_function_eV": 4.09}, "fit": "4 cells of LaZn₅(10-10) on 7 of Er₂O₂Se(0001), with [1-213] along [1-100], in 86.0 Å² and 177 atoms; the film is strained by −0.4% and −4.6% in the plane and +2.5% along its normal", "values": {"electron_barrier_eV": 1.21, "hole_barrier_eV": 1.77, "work_of_separation_J_per_m2": 0.95, "shortest_distance_across_A": 2.08, "interface_dipole_eV": 1.03}, "standard_errors": {}, "definitions": {"electron_barrier_eV": "The substrate's conduction edge less the Fermi level.", "hole_barrier_eV": "The Fermi level less the substrate's valence edge.", "work_of_separation_J_per_m2": "The energy to part the interface into two relaxed slabs, with the film still strained.", "shortest_distance_across_A": "The shortest distance between an atom of the substrate and one of the film.", "interface_dipole_eV": "How far joining raises the film's levels against the substrate's, from where a common vacuum level puts them."}, "search": ["the learned potential PET-MAD, with D3's dispersion, relaxed 30 placings of 3 pairs of endings, and has a work of separation of 1.04 J/m² for this one", "Er₂O₂Se ends, before relaxing and in one cell of its face, in O, Er at 0.6 Å, Se at 2.5 Å", "LaZn₅ ends, before relaxing and in one cell of its face, in Zn, Zn₂ at 0.8 Å, Zn at 1.6 Å", "the potential has no spin, and was given Y in place of Er"], "other_endings": ["in the same DFT with LaZn₅ ending in LaZn, Zn at 1.6 Å, Zn₂ at 2.3 Å, which ranks 0.10 J/m² behind: electron barrier 1.11 eV, hole barrier 1.87 eV, dipole +0.22 eV and work of separation 0.91 J/m², with a bare work function of 3.19 eV for LaZn₅ and La–O nearest across (its joined cell's furthest atom, of La, moved 0.36 Å)", "in the same DFT with LaZn₅ ending in Zn, LaZn at 1.6 Å, which ranks 0.35 J/m² behind: electron barrier 1.26 eV, hole barrier 1.71 eV, dipole +0.87 eV and work of separation 0.84 J/m², with a bare work function of 3.99 eV for LaZn₅ and Zn–O nearest across (its joined cell's furthest atom, of Zn, moved 3.47 Å; less sure, for a rearranged joined cell and a rearranged bare slab)"], "bonding": "shortest distance across 2.08 Å (Zn–O, the film's atom first); contacts within 1.17 times their covalent radii and 0.7 Å of both atoms' shortest: Zn–O 5.8 per nm² at 2.08–2.14 Å, Zn–Er 4.6 per nm² at 3.36–3.56 Å", "structure": {"cell_A": [[0.0, 6.525, 0.0], [-13.185, -3.262, 0.0], [0.0, 0.0, 48.0]], "symbols": "O Er Se Er O O Er Se Er O O Er Se Er O O Er Se Er O O Er Se Er O O Er Se Er O O Er Se Er O O Er Se Er O O Er Se Er O O Er Se Er O O Er Se Er O O Er Se Er O O Er Se Er O O Er Se Er O O Er Se Er O O Er Se Er O O Er Se Er O O Er Se Er O O Er Se Er O O Er Se Er O O Er Se Er O La Zn Zn Zn Zn Zn La Zn Zn Zn Zn Zn La Zn Zn Zn Zn Zn La Zn Zn Zn Zn Zn La Zn Zn Zn Zn Zn La Zn Zn Zn Zn Zn La Zn Zn Zn Zn Zn La Zn Zn Zn Zn Zn La Zn Zn Zn Zn Zn La Zn Zn Zn Zn Zn La Zn Zn Zn Zn Zn La Zn Zn Zn Zn Zn", "substrate_atoms": 105, "positions_from_the_learned_potential_A": [[-11.3, 2.17, 7.38], [-9.42, 1.09, 7.96], [-11.3, 0.0, 9.96], [-11.31, 2.17, 11.97], [-9.42, 1.09, 12.56], [-11.3, 2.17, 14.24], [-9.42, 1.09, 14.8], [-11.3, -0.0, 16.76], [-11.3, 2.17, 18.71], [-9.42, 1.09, 19.27], [-11.3, 2.17, 20.95], [-9.41, 1.09, 21.52], [-11.29, -0.0, 23.51], [-11.38, 2.23, 25.38], [-9.54, 1.18, 26.12], [-7.53, 2.17, 7.38], [-5.65, 1.09, 7.96], [-7.53, 0.0, 9.96], [-7.54, 2.17, 11.97], [-5.65, 1.09, 12.56], [-7.53, 2.17, 14.24], [-5.65, 1.09, 14.8], [-7.53, -0.0, 16.76], [-7.53, 2.17, 18.71], [-5.65, 1.09, 19.27], [-7.53, 2.17, 20.95], [-5.66, 1.09, 21.52], [-7.56, 0.04, 23.58], [-7.56, 2.23, 25.65], [-5.65, 1.09, 25.94], [-9.42, -1.09, 7.38], [-7.54, 4.35, 7.96], [-9.42, 3.26, 9.96], [-9.42, -1.09, 11.97], [-7.53, 4.35, 12.56], [-9.42, -1.09, 14.24], [-7.53, 4.35, 14.8], [-9.42, 3.26, 16.76], [-9.42, -1.09, 18.71], [-7.53, 4.35, 19.27], [-9.42, -1.09, 20.95], [-7.54, 4.36, 21.53], [-9.38, 3.3, 23.57], [-9.45, -1.02, 25.55], [-7.53, 4.48, 26.16], [-3.77, 2.17, 7.38], [-1.88, 1.09, 7.96], [-3.77, 0.0, 9.96], [-3.77, 2.17, 11.97], [-1.88, 1.09, 12.56], [-3.77, 2.17, 14.24], [-1.88, 1.09, 14.8], [-3.77, -0.0, 16.76], [-3.77, 2.17, 18.71], [-1.88, 1.09, 19.27], [-3.77, 2.17, 20.95], [-1.88, 1.09, 21.51], [-3.73, -0.06, 23.54], [-3.73, 2.08, 25.44], [-1.76, 1.02, 26.1], [-5.65, -1.09, 7.38], [-3.77, 4.35, 7.96], [-5.65, 3.26, 9.96], [-5.65, -1.09, 11.97], [-3.77, 4.35, 12.56], [-5.65, -1.09, 14.24], [-3.77, 4.35, 14.8], [-5.65, 3.26, 16.76], [-5.65, -1.09, 18.71], [-3.77, 4.35, 19.27], [-5.65, -1.09, 20.95], [-3.77, 4.34, 21.51], [-5.67, 3.26, 23.56], [-5.62, -1.1, 25.49], [-3.76, 4.21, 26.12], [-13.18, -1.09, 7.38], [-11.3, -2.18, 7.96], [-0.0, 0.0, 9.96], [-0.0, 2.17, 11.97], [-11.3, -2.17, 12.56], [-0.0, 2.17, 14.24], [-11.3, -2.17, 14.8], [0.0, 0.0, 16.76], [-0.0, 2.17, 18.71], [-11.3, -2.17, 19.27], [-0.0, 2.17, 20.95], [-11.3, -2.17, 21.52], [-0.04, 0.01, 23.5], [-13.15, -1.06, 25.47], [-11.31, -2.16, 26.08], [-1.88, 5.44, 7.38], [-0.0, 4.35, 7.96], [-1.88, 3.26, 9.96], [-1.89, 5.44, 11.97], [-0.0, 4.35, 12.56], [-1.88, 5.44, 14.24], [-0.0, 4.35, 14.8], [-1.88, 3.26, 16.76], [-1.88, 5.44, 18.71], [-0.0, 4.35, 19.27], [-1.88, 5.44, 20.95], [-0.0, 4.35, 21.51], [-1.89, 3.25, 23.53], [-1.86, 5.36, 25.57], [-13.18, 1.08, 26.02], [-10.55, 1.58, 40.62], [-10.55, -1.69, 40.49], [-12.2, -0.46, 38.98], [-13.01, 1.8, 38.21], [-11.39, -2.72, 38.22], [-10.55, 1.58, 37.47], [-8.9, 3.62, 35.85], [-12.2, 2.8, 35.86], [-10.55, 1.58, 34.26], [-11.37, -2.7, 33.49], [-13.02, 1.79, 33.49], [-8.93, 3.6, 32.74], [-10.57, 1.58, 31.06], [-10.56, -1.69, 31.15], [-12.19, -0.48, 29.19], [-12.92, 1.86, 28.61], [-11.38, -2.67, 28.23], [-10.24, 1.51, 28.06], [-3.96, 3.21, 40.62], [-3.96, -0.05, 40.49], [-5.61, 1.18, 38.98], [-6.42, 3.43, 38.21], [-4.8, -1.09, 38.22], [-3.96, 3.21, 37.47], [-2.31, 5.25, 35.85], [-5.61, 4.43, 35.86], [-3.96, 3.21, 34.26], [-4.78, -1.07, 33.49], [-6.43, 3.42, 33.49], [-2.28, 5.27, 32.72], [-3.96, 3.25, 31.13], [-3.96, -0.03, 31.17], [-5.63, 1.14, 28.0], [-6.32, 3.28, 29.03], [-4.95, -0.97, 29.03], [-3.86, 3.56, 28.07], [-0.66, 0.76, 40.62], [-0.66, 4.02, 40.49], [-2.31, 5.25, 38.98], [-3.12, 0.98, 38.21], [-1.51, 2.99, 38.22], [-0.66, 0.77, 37.47], [-12.2, -0.46, 35.85], [-2.31, 1.99, 35.86], [-0.66, 0.77, 34.26], [-1.48, 3.01, 33.49], [-3.13, 0.97, 33.49], [-12.21, -0.46, 32.73], [-0.65, 0.77, 31.05], [-0.62, 4.06, 31.1], [-2.32, 5.33, 29.24], [-3.34, 1.11, 28.93], [-1.53, 2.99, 29.01], [-1.0, 0.75, 28.04], [-7.25, -0.87, 40.62], [-7.26, 2.39, 40.49], [-8.9, 3.62, 38.98], [-9.72, -0.65, 38.21], [-8.1, 1.36, 38.22], [-7.26, -0.86, 37.47], [-5.61, 1.17, 35.85], [-8.9, 0.36, 35.86], [-7.26, -0.87, 34.26], [-8.08, 1.38, 33.49], [-9.73, -0.66, 33.49], [-5.6, 1.17, 32.75], [-7.26, -0.91, 31.14], [-7.26, 2.36, 31.21], [-8.93, 3.53, 29.27], [-9.69, -0.69, 29.04], [-7.91, 1.25, 28.97], [-7.41, -1.21, 28.07]], "relaxed_positions_A": [[-11.3, 2.17, 7.38], [-9.42, 1.09, 7.96], [-11.3, 0.0, 9.96], [-11.31, 2.17, 11.97], [-9.42, 1.09, 12.56], [-11.3, 2.17, 14.24], [-9.42, 1.09, 14.8], [-11.3, 0.0, 16.76], [-11.3, 2.17, 18.71], [-9.42, 1.09, 19.27], [-11.3, 2.17, 20.95], [-9.41, 1.09, 21.52], [-11.29, -0.0, 23.44], [-11.36, 2.24, 25.25], [-9.54, 1.19, 25.96], [-7.53, 2.17, 7.38], [-5.65, 1.09, 7.96], [-7.53, 0.0, 9.96], [-7.54, 2.17, 11.97], [-5.65, 1.09, 12.56], [-7.53, 2.17, 14.24], [-5.65, 1.09, 14.8], [-7.53, 0.0, 16.76], [-7.53, 2.17, 18.71], [-5.65, 1.09, 19.27], [-7.53, 2.17, 20.95], [-5.66, 1.09, 21.52], [-7.55, 0.03, 23.5], [-7.56, 2.23, 25.57], [-5.66, 1.1, 25.81], [-9.42, -1.09, 7.38], [-7.54, 4.35, 7.96], [-9.42, 3.26, 9.96], [-9.42, -1.09, 11.97], [-7.53, 4.35, 12.56], [-9.42, -1.09, 14.24], [-7.53, 4.35, 14.8], [-9.42, 3.26, 16.76], [-9.42, -1.09, 18.71], [-7.53, 4.35, 19.27], [-9.42, -1.09, 20.95], [-7.53, 4.36, 21.52], [-9.38, 3.3, 23.48], [-9.45, -1.02, 25.52], [-7.52, 4.48, 26.01], [-3.77, 2.17, 7.38], [-1.88, 1.09, 7.96], [-3.77, 0.0, 9.96], [-3.77, 2.17, 11.97], [-1.88, 1.09, 12.56], [-3.77, 2.17, 14.24], [-1.88, 1.09, 14.8], [-3.77, 0.0, 16.76], [-3.77, 2.17, 18.71], [-1.88, 1.09, 19.27], [-3.77, 2.17, 20.95], [-1.88, 1.09, 21.5], [-3.73, -0.06, 23.48], [-3.72, 2.07, 25.36], [-1.76, 1.01, 25.96], [-5.65, -1.09, 7.38], [-3.77, 4.35, 7.96], [-5.65, 3.26, 9.96], [-5.65, -1.09, 11.97], [-3.77, 4.35, 12.56], [-5.65, -1.09, 14.24], [-3.77, 4.35, 14.8], [-5.65, 3.26, 16.76], [-5.65, -1.09, 18.71], [-3.77, 4.35, 19.27], [-5.65, -1.09, 20.95], [-3.77, 4.34, 21.51], [-5.66, 3.26, 23.48], [-5.61, -1.1, 25.42], [-3.78, 4.18, 25.97], [-13.18, -1.09, 7.38], [-11.3, -2.18, 7.96], [-0.0, 0.0, 9.96], [-0.0, 2.17, 11.97], [-11.3, -2.17, 12.56], [0.0, 2.17, 14.24], [-11.3, -2.17, 14.8], [0.0, 0.0, 16.76], [0.0, 2.17, 18.71], [-11.3, -2.17, 19.27], [0.0, 2.17, 20.95], [-11.3, -2.18, 21.51], [-0.05, 0.01, 23.43], [-13.15, -1.06, 25.4], [-11.31, -2.15, 25.9], [-1.88, 5.44, 7.38], [-0.0, 4.35, 7.96], [-1.88, 3.26, 9.96], [-1.89, 5.44, 11.97], [0.0, 4.35, 12.56], [-1.88, 5.44, 14.24], [0.0, 4.35, 14.8], [-1.88, 3.26, 16.76], [-1.88, 5.44, 18.71], [0.0, 4.35, 19.27], [-1.88, 5.44, 20.95], [0.0, 4.35, 21.51], [-1.88, 3.26, 23.47], [-1.88, 5.35, 25.53], [-13.15, 1.1, 25.89], [-10.57, 1.55, 40.58], [-10.57, -1.72, 40.45], [-12.22, -0.49, 38.93], [-13.03, 1.77, 38.16], [-11.41, -2.75, 38.18], [-10.57, 1.55, 37.43], [-8.92, 3.59, 35.8], [-12.22, 2.77, 35.81], [-10.57, 1.55, 34.21], [-11.39, -2.73, 33.44], [-13.04, 1.75, 33.45], [-8.96, 3.56, 32.7], [-10.56, 1.56, 30.98], [-10.54, -1.68, 31.03], [-12.2, -0.51, 29.09], [-12.97, 1.68, 28.08], [-11.41, -2.69, 28.04], [-10.27, 1.51, 27.91], [-3.98, 3.18, 40.58], [-3.98, -0.09, 40.45], [-5.63, 1.14, 38.93], [-6.44, 3.4, 38.16], [-4.82, -1.12, 38.18], [-3.98, 3.18, 37.43], [-2.33, 5.22, 35.8], [-5.63, 4.4, 35.81], [-3.98, 3.18, 34.21], [-4.8, -1.1, 33.44], [-6.45, 3.39, 33.45], [-2.3, 5.24, 32.7], [-3.97, 3.23, 31.06], [-3.96, -0.05, 31.09], [-5.63, 1.13, 27.89], [-6.35, 3.29, 28.92], [-4.91, -1.0, 28.91], [-3.86, 3.5, 27.96], [-0.68, 0.73, 40.58], [-0.68, 3.99, 40.45], [-2.33, 5.22, 38.93], [-3.14, 0.95, 38.16], [-1.52, 2.96, 38.18], [-0.68, 0.74, 37.43], [-12.22, -0.49, 35.8], [-2.33, 1.96, 35.81], [-0.68, 0.73, 34.21], [-1.5, 2.98, 33.44], [-3.15, 0.94, 33.45], [-12.22, -0.49, 32.66], [-0.7, 0.72, 30.99], [-0.69, 3.99, 31.01], [-2.28, 5.27, 28.98], [-3.31, 1.03, 28.82], [-1.51, 2.96, 28.85], [-0.95, 0.71, 27.92], [-7.27, -0.9, 40.58], [-7.27, 2.36, 40.45], [-8.92, 3.59, 38.93], [-9.74, -0.68, 38.16], [-8.12, 1.33, 38.18], [-7.28, -0.9, 37.43], [-5.63, 1.14, 35.8], [-8.92, 0.32, 35.81], [-7.27, -0.9, 34.21], [-8.1, 1.34, 33.44], [-9.75, -0.69, 33.45], [-5.62, 1.14, 32.7], [-7.28, -0.95, 31.08], [-7.29, 2.32, 31.11], [-8.95, 3.53, 29.01], [-9.72, -0.71, 28.86], [-7.93, 1.26, 28.86], [-7.4, -1.18, 27.97]], "largest_force_eV_per_A": 0.07}, "notes_on_the_results": {"warnings": ["The joined cell has rearranged, moving an atom of Zn in LaZn₅ by 1.5 Å, and another search could end elsewhere."]}, "run_times": ["structure search with the learned potential PET-MAD and D3 (177 atoms): 287 s on 16 vCPUs (AMD EPYC).", "r²SCAN+rVV10 potentials and edges of a bulk crystal in our DFT code (5 atoms): 4 s on 16 vCPUs (AMD EPYC).", "HSE06 band edges of a bulk crystal in our DFT code (5 atoms): 28 s on 16 vCPUs (AMD EPYC).", "r²SCAN+rVV10 relaxation of a slab in our DFT code, 7 runs (72 to 177 atoms): 72 to 2,864 s each on 16 vCPUs (AMD EPYC, Intel Xeon).", "r²SCAN+rVV10 single point of a slab in our DFT code, 3 runs (177 atoms): 398 to 893 s each on 60 vCPUs (AMD EPYC, Intel Xeon).", "r²SCAN+rVV10 single point of a slab in our DFT code, 4 runs (72 to 105 atoms): 78 to 396 s each on 16 vCPUs (AMD EPYC, Intel Xeon)."]}